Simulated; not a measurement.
{"property": "nucleation of a metal on a surface: a small cluster, flat against heaped", "metal": "Pt", "atoms": 5, "substrate": "monolayer MoSe₂", "series": ["Pt clusters on monolayer MoSe₂, by the number of atoms", "Clusters of 5 atoms on monolayer MoSe₂, by the metal", "Clusters of 5 Pt atoms, by the substrate"], "slab": "It's one free-standing layer. Its cell has 48 atoms.", "method": "Plane-wave PAW DFT, with a dipole correction, a 2×2 k-mesh and 0.03 eV of Gaussian smearing, from which the energies are extrapolated to none. r²SCAN+rVV10 (cutoff 570 eV) chose the structures. PBEsol (420 eV) and rev-vdW-DF2 (420 eV) relaxed those again wherever they give a value, with no wider search. Each of these has its own lattice constant. In the DFT code each final energy had a search for lower electronic states with collinear spins, which doesn't try every magnetic order. There is no spin–orbit, zero-point or thermal term, and no vibrations were calculated. The free atom is in each method's lowest state, which needn't be the real atom's.", "search": "The learned potentials PET-MAD-S v1.6.0 and PET-OMat-S v1.0.0 (with D3) and a third one relaxed 470 random, grown and altered starts, and any that split or came within 4.3 Å of its periodic image was dropped. r²SCAN+rVV10 at 450 eV on a 1×1 k-mesh shifted off Γ began to relax 22 of their low structures, and went on with 6, of which 2 had the full settings. A potential also chose some of the relaxations' steps, but every structure here ends on DFT's own forces (at most 0.06 eV/Å, or 0.08 in the other relaxed methods).", "definitions": "A cluster is heaped if an atom sits on top of others, or stands over 1.2 Å above one and clearly further from the slab, so an upright one counts. Any other is called flat, and can be tilted, puckered or even three-dimensional. Either may be a saddle. One under which a bond of the slab has parted counts apart, as reacted. Reactions, alloying and defects weren't searched for. But for their difference, the energies are of the lower of flat and heaped, and a positive binding is a gain.", "known_errors": "This method missed our own marks against measurements. In r²SCAN+rVV10, dimers' binding on metals had a median error of 47% (0.09 eV; always guessing the measured median gives 34%), too strong in 6 of 14, with the right sign in 10 of 11 changes over 0.1 eV. Lone atoms' binding, nearly all on metals, had a median error of 26% (0.53 eV; always guessing the measured median gives 15%), too strong in 21 of 26, with the right sign in 48 of 62 changes over 0.1 eV. Whether the flat cluster of six is the lower gave the observed wetting in 50 of 59 pairs, and wrongly said 'wets' in 9 and 'does not wet' in 0, while guessing that metals alone are wetted gets 50. No nitride, silica or passivated face was among these. A search of twice the effort from another seed, on 25 random pairs of this sort, ended over 0.1 eV lower for 8 of 129 structures and as much higher for 1 (by at most 1.2 eV, or 11% of that one's binding against free atoms). It found 6 forms that the first hadn't, and missed 3. With a denser mesh (and a metal one layer thicker) or a wider sheet, the binding per atom of 12 clusters of four against free atoms moved by at most 0.09 eV (2%). Heaped less flat moved by at most 0.11 eV (10% of its mean size), but for one case whose new search missed the lowest heap, by 2.0 eV.", "doubts": ["Some of these results are doubtful; see the notes after them."], "energies_eV": {"heaped less flat, for the whole cluster (positive if flat is lower)": {"r²SCAN+rVV10": -1.28, "PBEsol": -1.19, "rev-vdW-DF2": -1.18}, "binding per atom, against lone adatoms": {"r²SCAN+rVV10": 0.96, "PBEsol": 0.82, "rev-vdW-DF2": 0.93}, "binding of the last atom, against a lone adatom": {"r²SCAN+rVV10": 1.17, "PBEsol": 1.14, "rev-vdW-DF2": 1.21}, "energy per atom over the bulk metal": {"r²SCAN+rVV10": 2.18, "PBEsol": 2.17, "rev-vdW-DF2": 2.04}, "binding per atom, against free atoms": {"r²SCAN+rVV10": 3.93, "PBEsol": 4.25, "rev-vdW-DF2": 3.87}, "binding against two clusters, of 3 and 2 atoms": {"r²SCAN+rVV10": 2.86, "PBEsol": 2.52, "rev-vdW-DF2": 2.63}}, "agreement_on_the_sign": {"heaped less flat, for the whole cluster (positive if flat is lower)": "all 3 methods agree", "binding per atom, against lone adatoms": "all 3 methods agree"}, "changes_of_form": ["Of the flat structures that r²SCAN+rVV10 followed, 4 became heaped. So the one that is given may be barely stable, or a saddle."], "structures_in_r²SCAN+rVV10": {"surface_cell_ang": [[13.22, 0.0], [6.61, 11.44]], "flat": {"shape": "planar", "raised_atoms": 0, "distances_between_neighbours_ang": [2.52, 2.56, 2.56, 2.58, 2.58, 2.69, 2.69], "each_atom's_nearest_in_the_slab_ang": ["Se 2.42", "Se 2.34", "Se 2.34", "Se 2.36", "Se 2.36"], "heights_over_the_clean_slab's_highest_atom_but_H_ang": [2.36, 2.25, 2.25, 2.25, 2.25], "largest_move_of_a_slab_atom_but_H_ang": 0.08, "bader_charge_e": -0.36, "atoms'_Hirshfeld_moments_muB": [0.4, 0.1, 0.1, 0.3, 0.3], "moment_of_the_cell_muB": 2.0, "highest_filled_and_lowest_empty_level_on_the_mesh_from_the_vacuum_eV": [-5.21, -4.87], "binding_within_the_cluster_lifted_off_and_frozen_eV": 14.51, "binding_of_that_frozen_cluster_to_the_slab_eV": 3.85, "distance_to_its_periodic_image_ang": 8.1, "atoms_from_its_middle_ang": ["Pt -0.89 0.51 0.09", "Pt 0.55 -1.77 -0.02", "Pt 1.80 0.42 -0.02", "Pt 0.55 2.65 -0.02", "Pt -2.01 -1.82 -0.02"], "nearest_slab_atoms_ang": ["Se 2.44 0.52 -2.27", "Se 0.77 -2.38 -2.27", "Se -2.61 -2.33 -2.25", "Se 0.71 3.42 -2.25", "Se -0.97 0.56 -2.33"]}, "heaped": {"shape": "three-dimensional", "raised_atoms": 1, "distances_between_neighbours_ang": [2.53, 2.55, 2.56, 2.59, 2.59, 2.61, 2.61, 2.77], "each_atom's_nearest_in_the_slab_ang": ["Se 4.75", "Se 2.34", "Se 2.34", "Se 2.33", "Se 2.34"], "heights_over_the_clean_slab's_highest_atom_but_H_ang": [4.3, 2.26, 2.26, 2.17, 2.28], "largest_move_of_a_slab_atom_but_H_ang": 0.08, "bader_charge_e": -0.28, "atoms'_Hirshfeld_moments_muB": [0.1, 0.4, 0.4, 0.4, 0.5], "moment_of_the_cell_muB": 2.0, "highest_filled_and_lowest_empty_level_on_the_mesh_from_the_vacuum_eV": [-4.85, -4.4], "binding_within_the_cluster_lifted_off_and_frozen_eV": 14.75, "binding_of_that_frozen_cluster_to_the_slab_eV": 4.89, "distance_to_its_periodic_image_ang": 9.6, "atoms_from_its_middle_ang": ["Pt -0.47 0.28 1.64", "Pt -0.58 -1.26 -0.39", "Pt 0.83 1.12 -0.39", "Pt 2.00 -1.19 -0.49", "Pt -1.78 1.05 -0.38"], "nearest_slab_atoms_ang": ["Se 2.82 -1.62 -2.63", "Se 1.18 1.30 -2.70", "Se -0.53 -1.67 -2.69", "Se -2.19 1.28 -2.67"]}}, "lone_adatom": {"binding_against_the_free_atom_eV": {"r²SCAN+rVV10": 2.97, "PBEsol": 3.43, "rev-vdW-DF2": 2.94}, "in_r²SCAN+rVV10": {"each_atom's_nearest_in_the_slab_ang": ["Se 2.39, Se 2.39, Se 2.39"], "heights_over_the_clean_slab's_highest_atom_but_H_ang": [1.21], "largest_move_of_a_slab_atom_but_H_ang": 0.21, "bader_charge_e": -0.13, "atoms'_Hirshfeld_moments_muB": [0.0], "moment_of_the_cell_muB": 0.0, "highest_filled_and_lowest_empty_level_on_the_mesh_from_the_vacuum_eV": [-5.43, -3.89]}}, "free_atom's_unpaired_electrons": {"r²SCAN+rVV10": 2.0, "PBEsol": 2.0, "rev-vdW-DF2": 2.0, "HSE06+D3(BJ)": 2.0}, "bulk_metal_cohesive_energy_eV": {"r²SCAN+rVV10": 6.11, "PBEsol": 6.41, "rev-vdW-DF2": 5.9}, "clean_slab_in_r²SCAN+rVV10": {"band_edges_from_the_vacuum_on_a_3x3_mesh_through_Gamma_eV": [-5.58, -4.01]}, "other_runs": "Those of the lone adatom, the clean slab and the other references are in this pair's record of two atoms, and each smaller cluster's in its own.", "notes_on_the_results": {"doubts": ["The program questioned the state or energy of the flat cluster in PBEsol (unconfirmed_state), the flat cluster in rev-vdW-DF2 (unconfirmed_state), the free atom in PBEsol (fractionally_occupied_shell) and the free atom in rev-vdW-DF2 (fractionally_occupied_shell)."]}, "run_times": ["relaxations with a learned potential, and not DFT, 5 runs (53 atoms): 1 to 13 s each on one shared H100.", "search for a cluster's structures on the learned potential PET-MAD-S v1.6.0 (53 atoms): 241 s on 8 vCPUs (AMD EPYC).", "search for a cluster's structures on the learned potential PET-OMat-S v1.0.0 (53 atoms): 115 s on 8 vCPUs (Intel Xeon).", "r²SCAN+rVV10 points of a first look at a cluster, in the DFT code, 10 runs (53 atoms): 109 to 263 s each on 8 vCPUs (AMD EPYC, AMD EPYC 9755, Intel Xeon).", "r²SCAN+rVV10 points of a first look at a cluster (first steps chosen on PET-MAD-S v1.6.0, corrected to them), in the DFT code, 4 runs (53 atoms): 150 to 203 s each on 8 vCPUs (AMD EPYC, AMD EPYC 9755, Intel Xeon).", "r²SCAN+rVV10 points of a first look at a cluster (first steps chosen on PET-OMat-S v1.0.0, corrected to them), in the DFT code, 8 runs (53 atoms): 130 to 392 s each on 8 vCPUs (AMD EPYC, AMD EPYC 9755, Intel Xeon).", "r²SCAN+rVV10 points that relax a cluster, in the DFT code (53 atoms): 1,342 s on 8 vCPUs (AMD EPYC).", "r²SCAN+rVV10 points that relax a cluster (first steps chosen on PET-OMat-S v1.0.0, corrected to them), in the DFT code, 3 runs (53 atoms): 1,258 to 3,707 s each on 8 vCPUs (AMD EPYC, Intel Xeon).", "r²SCAN+rVV10 points that relax a cluster (first steps chosen on PET-MAD-S v1.6.0, corrected to them), in the DFT code, 2 runs (53 atoms): 137 to 405 s each on 8 vCPUs (Intel Xeon).", "r²SCAN+rVV10 points that relax a cluster, with the search for lower states (first steps chosen on PET-MAD-S v1.6.0, corrected to them), in the DFT code (53 atoms): 551 s on 16 vCPUs (AMD EPYC).", "r²SCAN+rVV10 points that relax a cluster, with the search for lower states (first steps chosen on PET-OMat-S v1.0.0, corrected to them), in the DFT code (53 atoms): 882 s on 16 vCPUs (AMD EPYC).", "PBEsol points that relax a cluster, with the search for lower states (first steps chosen on PET-MAD-S v1.6.0, corrected to them), in the DFT code (53 atoms): 488 s on 16 vCPUs (AMD EPYC).", "rev-vdW-DF2 points that relax a cluster, with the search for lower states (first steps chosen on PET-MAD-S v1.6.0, corrected to them), in the DFT code (53 atoms): 361 s on 16 vCPUs (AMD EPYC).", "r²SCAN+rVV10 single points of a cluster lifted off its slab, with the search for lower states, in the DFT code, 2 runs (5 atoms): 680 to 712 s each on 8 vCPUs (Intel Xeon).", "PBEsol points that relax a cluster, with the search for lower states (first steps chosen on PET-OMat-S v1.0.0, corrected to them), in the DFT code (53 atoms): 331 s on 16 vCPUs (AMD EPYC).", "rev-vdW-DF2 points that relax a cluster, with the search for lower states (first steps chosen on PET-OMat-S v1.0.0, corrected to them), in the DFT code (53 atoms): 1,115 s on 16 vCPUs (Intel Xeon)."]}